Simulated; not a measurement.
{"material": "Im-3m W(110) on F-43m InAs(110)", "family": "metals on semiconductors and insulators", "design": {"substrate": "InAs", "film": "W", "fit": 1}, "method": "One abrupt interface between two stoichiometric slabs in vacuum, at 0 K, with the film strained to the substrate. Indices are on the axes of each space group's standard setting. Each crystal was relaxed beforehand in r²SCAN+rVV10 in VASP. The learned potential PET-MAD ranked its faces and endings, and with D3 chose the arrangement, and but for magnetic metals and some other magnets set the film's thinning and inner displacements and each slab's far face, which DFT holds as they are. r²SCAN+rVV10 in our DFT code (PAW, 480 eV, dipole correction) relaxed up to 6 Å on each side of the interface, and the same atoms of each slab alone, for up to three pairs of endings. The values are those of the pair with the highest work of separation less the cost of its two cuts, which is the potential's less what the bare slabs gain in DFT. Band edges are those of the unstrained bulk crystals in HSE06, plus any spin–orbit shift from r²SCAN in VASP, lined up by the atoms' potentials in each slab's middle, and followed to the interface along any field there.", "check_against_measurements": {"summary": "The barriers were compared with published measurements on 249 pairs, whatever face was measured and with a pair's two barriers related by its measured gap, and were 0.45 eV off for electrons and 0.53 for holes (root mean square), with the largest misses on wide gaps. Their differences between two substrates under one metal beat predicting none, though for electrons only narrowly without the gaps of over 5 eV, but those between two metals on one substrate didn't: they were 0.44 eV off against 0.38, though 70% of those measured at 0.2 eV or more had the right sign. The works were compared with those of 62 pairs, mostly from liquid drops on ceramics or glass and then raised by 28% (the median by which the solid metals' calculated surface energies exceed their liquids' measured surface tensions), and were 0.76 J/m² too high on average, most of all on nitrides, SiC and diamond, and their differences were worse than predicting none (1.04 against 0.54 J/m²). The dipole is unchecked. Where two metals' barriers were calculated to differ by 0.65 eV or more, the measured difference was typically a third of that, so a ranking of metals is the calculation's, and may not hold in real contacts. The 25 electron barriers that were calculated at 0.6 eV or less, with 1.5 eV or more for holes, were 0.5 eV too low on average. About a fifth of the library was added after this comparison: most of its magnets, ordered alloys and semimetals, every crystal of over 24 atoms, and those with Pr, Nd or a noble gas. Eleven electron barriers with those metals, seven of them Cr's, were then 0.77 eV off, or 0.43 without Cr on BN, which was 2.2 eV too low. Three more were stopped unfinished.", "properties": {"electron barrier": {"bar": "missed, with an error in a change of substrate of 0.63 eV, against a bar of 0.40 and 1.31 for predicting no change", "least_change_taken_as_resolved": "0.65 eV"}, "hole barrier": {"bar": "missed, with an error in a change of substrate of 0.80 eV, against a bar of 0.40 and 1.71 for predicting no change", "least_change_taken_as_resolved": "0.8 eV"}}, "failed": {"a barrier's change between two metals on one substrate": "an error of 0.44 eV, against a bar of 0.40 and 0.38 for predicting no change", "work of separation": "an error in a change of 1.04 J/m², against a bar of 0.45 and 0.54 for predicting no change"}}, "warnings": ["Nothing tests whether the two crystals would react, or whether this interface could be grown. Other faces, endings or oxygen contents can give very different values."], "caution": "Some of these results are doubtful; see the notes after them.", "substrate": {"formula": "InAs", "space_group": "F-43m", "lattice_lengths_A": [6.088, 6.088, 6.088], "face": "(110)", "cells_in_the_ending": 1, "outer_planes_before_relaxing": "InAs, InAs at 2.2 Å", "hse06_gap_eV": 0.29, "r2scan_rvv10_gap_without_spin_orbit_coupling_eV": 0.12, "spin_orbit_coupling_included": true, "bare_ionisation_energy_eV": 5.13, "bare_electron_affinity_eV": 4.84}, "film": {"formula": "W", "space_group": "Im-3m", "lattice_lengths_A": [3.159, 3.159, 3.159], "face": "(110)", "cells_in_the_ending": 1, "outer_planes_before_relaxing": "W, W at 2.2 Å", "note": "The lattice lengths are the unstrained crystal's, and the bare levels the strained film's.", "bare_work_function_eV": 5.18}, "fit": "4 cells of W(110) on 1 of InAs(110), with [1-10] along [1-10], in 26.2 Å² and 46 atoms; the film is strained by −3.6% and −3.6% in the plane and +3.0% along its normal", "values": {"electron_barrier_eV": -0.68, "hole_barrier_eV": 0.97, "work_of_separation_J_per_m2": 2.29, "shortest_distance_across_A": 2.51, "interface_dipole_eV": 1.02}, "standard_errors": {"electron_barrier_eV": 0.68, "hole_barrier_eV": 0.68, "interface_dipole_eV": 0.68}, "definitions": {"electron_barrier_eV": "The substrate's conduction edge less the Fermi level.", "hole_barrier_eV": "The Fermi level less the substrate's valence edge.", "work_of_separation_J_per_m2": "The energy to part the interface into two relaxed slabs, with the film still strained.", "shortest_distance_across_A": "The shortest distance between an atom of the substrate and one of the film.", "interface_dipole_eV": "How far joining raises the film's levels against the substrate's, from where a common vacuum level puts them.", "standard_errors": "Rough allowances for tied endings, a field in a slab, charge in r²SCAN's bands or a semimetal's gap on the k-mesh. They aren't statistical, and leave out the method's own error."}, "search": ["the learned potential PET-MAD, with D3's dispersion, relaxed 32 placings, and has a work of separation of 2.48 J/m² for this one", "InAs ends, before relaxing and in one cell of its face, in InAs, InAs at 2.2 Å"], "other_endings": [], "bonding": "shortest distance across 2.51 Å (W–As, the film's atom first); contacts within 1.17 times their covalent radii and 0.7 Å of both atoms' shortest: W–As 15.3 per nm² at 2.51–2.97 Å, W–In 15.3 per nm² at 2.73–3.17 Å", "structure": {"cell_A": [[4.305, 0.0, 0.0], [0.0, 6.088, 0.0], [0.0, 0.0, 50.4]], "symbols": "In As In As In As In As In As In As In As In As In As In As In As W W W W W W W W W W W W W W W W W W W W W W W W", "substrate_atoms": 22, "positions_from_the_learned_potential_A": [[0.0, 0.43, 8.17], [2.16, 1.72, 7.44], [2.16, 3.03, 9.75], [0.01, 4.55, 9.88], [0.0, 0.02, 12.03], [2.16, 1.55, 11.97], [2.15, 3.04, 14.15], [0.0, 4.57, 14.15], [4.3, 6.09, 16.3], [2.15, 1.52, 16.3], [2.15, 3.04, 18.45], [4.3, 4.57, 18.45], [0.0, 0.0, 20.6], [2.15, 1.52, 20.6], [2.15, 3.04, 22.75], [0.0, 4.57, 22.75], [0.0, 0.04, 24.83], [2.16, 1.53, 24.95], [2.15, 3.04, 27.09], [0.0, 4.57, 26.97], [0.04, 5.8, 29.23], [2.17, 1.85, 29.53], [2.13, 4.75, 42.96], [2.13, 3.23, 40.73], [2.14, 4.75, 38.44], [2.13, 3.23, 36.15], [2.13, 4.75, 33.9], [2.13, 3.26, 31.61], [4.29, 0.18, 42.96], [4.29, 4.75, 40.73], [4.29, 0.19, 38.44], [4.29, 4.75, 36.16], [4.29, 0.2, 33.84], [4.28, 4.73, 31.7], [2.13, 1.7, 42.96], [2.13, 0.18, 40.73], [2.14, 1.71, 38.44], [2.13, 0.19, 36.14], [2.13, 1.7, 33.82], [2.14, 0.14, 31.53], [4.29, 3.23, 42.96], [4.29, 1.71, 40.73], [4.29, 3.23, 38.44], [4.29, 1.71, 36.14], [4.29, 3.21, 33.87], [4.28, 1.73, 31.43]], "relaxed_positions_A": [[0.0, 0.43, 8.17], [2.16, 1.72, 7.44], [2.16, 3.03, 9.75], [0.01, 4.55, 9.88], [0.0, 0.02, 12.03], [2.16, 1.55, 11.97], [2.15, 3.04, 14.15], [0.0, 4.57, 14.15], [4.3, 6.09, 16.3], [2.15, 1.52, 16.3], [2.15, 3.04, 18.45], [4.3, 4.57, 18.45], [0.0, 0.0, 20.6], [2.15, 1.52, 20.6], [2.15, 3.04, 22.75], [0.0, 4.57, 22.75], [0.0, 0.03, 24.87], [2.15, 1.54, 24.92], [2.15, 3.06, 27.09], [-0.0, 4.6, 27.02], [0.0, 5.89, 29.26], [2.15, 1.88, 29.51], [2.14, 4.72, 43.0], [2.14, 3.2, 40.78], [2.14, 4.72, 38.49], [2.14, 3.2, 36.2], [2.14, 4.73, 33.94], [2.14, 3.21, 31.64], [4.29, 0.15, 43.0], [4.29, 4.72, 40.78], [4.29, 0.16, 38.49], [4.29, 4.72, 36.21], [4.29, 0.16, 33.87], [4.29, 4.7, 31.72], [2.14, 1.67, 43.0], [2.14, 0.16, 40.78], [2.14, 1.68, 38.49], [2.14, 0.16, 36.19], [2.14, 1.67, 33.87], [2.14, 0.11, 31.55], [4.29, 3.2, 43.0], [4.29, 1.68, 40.78], [4.29, 3.2, 38.49], [4.29, 1.68, 36.19], [4.29, 3.19, 33.91], [4.29, 1.72, 31.54]], "largest_force_eV_per_A": 0.047}, "notes_on_the_results": {"known_limit": "Against measurements of liquid metals on crystals with a gap, this method's works of separation did worse than predicting no change. They are those of ideal, clean faces, and can be many times the measured ones, above all on diamond, SiC and nitrides. Our DFT code often warns that a k-mesh, which is shifted off Γ, lacks the crystal's symmetry. For 107 bulk crystals with that warning, the HSE06 gaps were within 0.1 eV of VASP's. Its effect on the slabs is untested. ", "warnings": ["r²SCAN all but closes InAs's gap, so its edges are less sure.", "The Fermi level has reached r²SCAN's own conduction band, whose carriers hold it back, so the barriers are less sure. The edges are read just behind the relaxed atoms.", "A negative barrier's size isn't reliable, since the edges were corrected after the charge had settled, and the k-mesh misses the band's extremum. It means that there is little or no barrier, and that the other is about the gap."]}, "run_times": ["structure search with the learned potential PET-MAD and D3 (46 atoms): 67 s on 16 vCPUs (AMD EPYC).", "r²SCAN+rVV10 potentials and edges of a bulk crystal in our DFT code (2 atoms): 4 s on 16 vCPUs (AMD EPYC).", "HSE06 band edges of a bulk crystal in our DFT code (2 atoms): 6 s on 16 vCPUs (AMD EPYC).", "r²SCAN+rVV10 relaxation of a slab in our DFT code, 3 runs (22 to 46 atoms): 32 to 218 s each on 16 vCPUs (AMD EPYC, Intel Xeon).", "r²SCAN+rVV10 single point of a slab in our DFT code, 3 runs (22 to 46 atoms): 24 to 138 s each on 16 vCPUs (AMD EPYC, Intel Xeon)."]}